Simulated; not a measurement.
{"material": "P6₃/mmc Cr₂AlC(0001) on F-43m CdSe(110)", "family": "metals on semiconductors and insulators", "design": {"substrate": "CdSe F-43m", "film": "Cr2AlC", "fit": 1}, "method": "One abrupt interface between two stoichiometric slabs in vacuum, at 0 K, with the film strained to the substrate. Indices are on the axes of each space group's standard setting. Each crystal was relaxed beforehand in r²SCAN+rVV10 in VASP. The learned potential PET-MAD ranked its faces and endings, and with D3 chose the arrangement, and but for magnetic metals and some other magnets set the film's thinning and inner displacements and each slab's far face, which DFT holds as they are. r²SCAN+rVV10 in our DFT code (PAW, 480 eV, dipole correction) relaxed up to 6 Å on each side of the interface, and the same atoms of each slab alone, for up to three pairs of endings. The values are those of the pair with the highest work of separation less the cost of its two cuts, which is the potential's less what the bare slabs gain in DFT. Band edges are those of the unstrained bulk crystals in HSE06, plus any spin–orbit shift from r²SCAN in VASP, lined up by the atoms' potentials in each slab's middle, and followed to the interface along any field there.", "check_against_measurements": {"summary": "The barriers were compared with published measurements on 249 pairs, whatever face was measured and with a pair's two barriers related by its measured gap, and were 0.45 eV off for electrons and 0.53 for holes (root mean square), with the largest misses on wide gaps. Their differences between two substrates under one metal beat predicting none, though for electrons only narrowly without the gaps of over 5 eV, but those between two metals on one substrate didn't: they were 0.44 eV off against 0.38, though 70% of those measured at 0.2 eV or more had the right sign. The works were compared with those of 62 pairs, mostly from liquid drops on ceramics or glass and then raised by 28% (the median by which the solid metals' calculated surface energies exceed their liquids' measured surface tensions), and were 0.76 J/m² too high on average, most of all on nitrides, SiC and diamond, and their differences were worse than predicting none (1.04 against 0.54 J/m²). The dipole is unchecked. Where two metals' barriers were calculated to differ by 0.65 eV or more, the measured difference was typically a third of that, so a ranking of metals is the calculation's, and may not hold in real contacts. The 25 electron barriers that were calculated at 0.6 eV or less, with 1.5 eV or more for holes, were 0.5 eV too low on average. About a fifth of the library was added after this comparison: most of its magnets, ordered alloys and semimetals, every crystal of over 24 atoms, and those with Pr, Nd or a noble gas. Eleven electron barriers with those metals, seven of them Cr's, were then 0.77 eV off, or 0.43 without Cr on BN, which was 2.2 eV too low. Three more were stopped unfinished.", "properties": {"electron barrier": {"bar": "missed, with an error in a change of substrate of 0.63 eV, against a bar of 0.40 and 1.31 for predicting no change", "least_change_taken_as_resolved": "0.65 eV"}, "hole barrier": {"bar": "missed, with an error in a change of substrate of 0.80 eV, against a bar of 0.40 and 1.71 for predicting no change", "least_change_taken_as_resolved": "0.8 eV"}}, "failed": {"a barrier's change between two metals on one substrate": "an error of 0.44 eV, against a bar of 0.40 and 0.38 for predicting no change", "work of separation": "an error in a change of 1.04 J/m², against a bar of 0.45 and 0.54 for predicting no change"}}, "known_limit": "Against measurements of liquid metals on crystals with a gap, this method's works of separation did worse than predicting no change. They are those of ideal, clean faces, and can be many times the measured ones, above all on diamond, SiC and nitrides. Our DFT code often warns that a k-mesh, which is shifted off Γ, lacks the crystal's symmetry. For 107 bulk crystals with that warning, the HSE06 gaps were within 0.1 eV of VASP's. Its effect on the slabs is untested.", "warnings": ["Cr₂AlC is taken to have no magnetic order, and so has no spin here, whether or not r²SCAN would give it a moment.", "Nothing tests how far the two crystals would react in time, or whether this interface could be grown. Other faces, endings or oxygen contents can give very different values."], "caution": "Some of these results are doubtful; see the notes after them.", "substrate": {"formula": "CdSe", "space_group": "F-43m", "lattice_lengths_A": [6.111, 6.111, 6.111], "face": "(110)", "cells_in_the_ending": 1, "outer_planes_before_relaxing": "CdSe, CdSe at 2.2 Å", "on_the_relaxed_bare_face": "each element's outermost atom lies at a depth of 0.0 Å for Se and 0.7 Å for Cd", "hse06_gap_eV": 1.39, "r2scan_rvv10_gap_without_spin_orbit_coupling_eV": 1.01, "spin_orbit_coupling_included": true, "bare_ionisation_energy_eV": 6.18, "bare_electron_affinity_eV": 4.79}, "film": {"formula": "Cr2AlC", "space_group": "P6_3/mmc", "lattice_lengths_A": [2.824, 2.824, 12.603], "face": "(0001)", "cells_in_the_ending": 1, "outer_planes_before_relaxing": "Cr, C at 1.1 Å, Cr at 2.1 Å", "on_the_relaxed_bare_face": "each element's outermost atom lies at a depth of 0.0 Å for Cr, 1.0 Å for C and 4.1 Å for Al", "note": "The lattice lengths are the unstrained crystal's, and the bare levels the strained film's.", "bare_work_function_eV": 4.71}, "fit": "15 cells of Cr₂AlC(0001) on 4 of CdSe(110), with [11-20] along [1-10], in 105.6 Å² and 208 atoms; the film is strained by +2.0% and −0.1% in the plane and −0.8% along its normal", "values": {"electron_barrier_eV": 0.22, "hole_barrier_eV": 1.17, "work_of_separation_J_per_m2": 2.44, "shortest_distance_across_A": 2.4, "interface_dipole_eV": -0.3}, "standard_errors": {"electron_barrier_eV": 0.2, "hole_barrier_eV": 0.2, "interface_dipole_eV": 0.2}, "definitions": {"electron_barrier_eV": "The substrate's conduction edge less the Fermi level.", "hole_barrier_eV": "The Fermi level less the substrate's valence edge.", "work_of_separation_J_per_m2": "The energy to part the interface into two relaxed slabs, with the film still strained.", "shortest_distance_across_A": "The shortest distance between an atom of the substrate and one of the film.", "interface_dipole_eV": "How far joining raises the film's levels against the substrate's, from where a common vacuum level puts them.", "standard_errors": "Rough allowances for tied endings, a field in a slab, charge in r²SCAN's bands or a semimetal's gap on the k-mesh. They aren't statistical, and leave out the method's own error."}, "search": ["the learned potential PET-MAD, with D3's dispersion, relaxed 32 placings of 2 pairs of endings, and has a work of separation of 2.23 J/m² for this one", "CdSe ends, before relaxing and in one cell of its face, in CdSe, CdSe at 2.2 Å", "Cr₂AlC ends, before relaxing and in one cell of its face, in Cr, C at 1.1 Å, Cr at 2.1 Å"], "other_endings": ["in the same DFT with Cr₂AlC ending in Al, Cr at 2.1 Å, which ranks 1.22 J/m² behind: electron barrier −0.41 eV, hole barrier 1.80 eV, dipole +0.14 eV and work of separation 1.15 J/m², with a bare work function of 4.52 eV for Cr₂AlC and Al–Se nearest across (its joined cell's furthest atom, of Se, moved 0.88 Å; less sure, for charge in r²SCAN's own bands, a negative barrier and the start of a reaction or of mixing)"], "bonding": "shortest distance across 2.40 Å (Cr–Se, the film's atom first); contacts within 1.17 times their covalent radii and 0.7 Å of both atoms' shortest: Cr–Se 11.4 per nm² at 2.40–2.53 Å, Cr–Cd 14.2 per nm² at 2.70–3.11 Å", "structure": {"cell_A": [[-8.642, 0.0, 0.0], [-4.321, -12.222, 0.0], [0.0, 0.0, 48.0]], "symbols": "Cd Se Cd Se Cd Se Cd Se Cd Se Cd Se Cd Se Cd Se Cd Se Cd Se Cd Se Cd Se Cd Se Cd Se Cd Se Cd Se Cd Se Cd Se Cd Se Cd Se Cd Se Cd Se Cd Se Cd Se Cd Se Cd Se Cd Se Cd Se Cd Se Cd Se Cd Se Cd Se Cd Se Cd Se Cd Se Cd Se Cd Se Cd Se Cd Se Cd Se Cd Se Cd Se Cd Se Cd Se Al Cr C Cr Al Cr C Cr Al Cr C Cr Al Cr C Cr Al Cr C Cr Al Cr C Cr Al Cr C Cr Al Cr C Cr Al Cr C Cr Al Cr C Cr Al Cr C Cr Al Cr C Cr Al Cr C Cr Al Cr C Cr Al Cr C Cr Al Cr C Cr Al Cr C Cr Al Cr C Cr Al Cr C Cr Al Cr C Cr Al Cr C Cr Al Cr C Cr Al Cr C Cr Al Cr C Cr Al Cr C Cr Al Cr C Cr Al Cr C Cr Al Cr C Cr Al Cr C Cr Al Cr C Cr", "substrate_atoms": 88, "positions_from_the_learned_potential_A": [[-8.64, -5.63, 7.44], [-6.48, -4.42, 6.71], [-6.48, -3.04, 8.94], [-8.64, -1.51, 9.1], [-8.64, -6.07, 11.26], [-6.48, -4.54, 11.17], [-6.48, -3.06, 13.37], [-8.64, -1.53, 13.37], [-8.64, -6.11, 15.53], [-6.48, -4.58, 15.53], [-6.48, -3.06, 17.69], [-8.64, -1.53, 17.69], [-8.64, -6.11, 19.85], [-6.48, -4.58, 19.85], [-6.48, -3.06, 22.01], [-8.64, -1.53, 22.01], [-8.68, -6.01, 24.06], [-6.48, -4.55, 24.21], [-6.48, -2.86, 26.2], [-8.76, -1.54, 26.26], [-7.98, -6.57, 28.47], [-6.47, -3.12, 28.91], [-4.32, -5.63, 7.44], [-2.15, -4.42, 6.71], [-2.16, -3.04, 8.94], [-4.32, -1.51, 9.1], [-4.32, -6.07, 11.26], [-2.16, -4.54, 11.17], [-2.16, -3.06, 13.37], [-4.32, -1.53, 13.37], [-4.32, -6.11, 15.53], [-2.16, -4.58, 15.53], [-2.16, -3.06, 17.69], [-4.32, -1.53, 17.69], [-4.32, -6.11, 19.85], [-2.16, -4.58, 19.85], [-2.16, -3.06, 22.01], [-4.32, -1.53, 22.01], [-4.28, -6.0, 24.05], [-2.16, -4.48, 24.3], [-2.16, -3.24, 26.69], [-4.19, -1.54, 26.26], [-4.96, -6.6, 28.48], [-2.15, -5.16, 28.77], [-8.64, -11.74, 7.44], [-6.48, -10.53, 6.71], [-6.48, -9.15, 8.94], [-8.64, -7.62, 9.1], [-8.64, -12.18, 11.26], [-6.48, -10.65, 11.17], [-6.48, -9.17, 13.37], [-8.64, -7.64, 13.37], [-4.32, 0.0, 15.53], [-6.48, -10.69, 15.53], [-6.48, -9.17, 17.69], [-8.64, -7.64, 17.69], [-8.64, -12.22, 19.85], [-6.48, -10.69, 19.85], [-6.48, -9.17, 22.01], [-8.64, -7.64, 22.01], [-8.65, -12.21, 24.11], [-6.48, -10.73, 24.15], [-6.48, -9.12, 26.15], [-8.62, -7.59, 26.17], [-4.43, -0.32, 28.52], [-6.47, -9.54, 28.85], [-4.32, -11.74, 7.44], [-10.8, -10.53, 6.71], [-10.8, -9.15, 8.94], [-4.32, -7.62, 9.1], [-4.32, -12.18, 11.26], [-10.8, -10.65, 11.17], [-10.8, -9.17, 13.37], [-4.32, -7.64, 13.37], [0.0, 0.0, 15.53], [-10.8, -10.69, 15.53], [-10.8, -9.17, 17.69], [-4.32, -7.64, 17.69], [-4.32, -12.22, 19.85], [-10.8, -10.69, 19.85], [-10.8, -9.17, 22.01], [-4.32, -7.64, 22.01], [-12.95, -12.21, 24.11], [-10.8, -10.68, 24.24], [-10.8, -9.04, 26.3], [-4.33, -7.59, 26.17], [-8.58, -0.29, 28.52], [-10.8, -10.15, 28.79], [-6.47, -2.93, 41.29], [-5.03, -3.74, 39.13], [-6.47, -4.55, 38.08], [-6.47, -2.92, 37.01], [-5.03, -3.73, 34.93], [-6.47, -2.9, 32.87], [-6.47, -4.57, 31.83], [-5.1, -3.72, 30.77], [-7.91, -0.49, 41.29], [-6.47, -1.3, 39.13], [-7.91, -2.11, 38.08], [-7.91, -0.47, 37.01], [-6.47, -1.27, 34.93], [-7.89, -0.45, 32.83], [-7.92, -2.1, 31.8], [-6.47, -1.39, 30.69], [-5.03, -10.27, 41.29], [-12.23, -11.08, 39.13], [-5.03, -11.89, 38.08], [-5.03, -10.25, 37.01], [-12.23, -11.05, 34.92], [-5.0, -10.26, 32.83], [-5.02, -11.87, 31.77], [-12.18, -11.05, 30.69], [-6.47, -7.82, 41.29], [-5.03, -8.63, 39.13], [-6.47, -9.44, 38.08], [-6.47, -7.81, 37.01], [-5.03, -8.6, 34.91], [-6.47, -7.77, 32.82], [-6.47, -9.45, 31.85], [-5.12, -8.65, 30.71], [-7.91, -5.38, 41.29], [-6.47, -6.19, 39.13], [-7.91, -7.0, 38.08], [-7.91, -5.36, 37.01], [-6.47, -6.17, 34.92], [-7.93, -5.38, 32.84], [-7.93, -6.99, 31.72], [-6.47, -6.18, 30.71], [-3.59, -2.93, 41.29], [-2.15, -3.74, 39.13], [-3.59, -4.55, 38.08], [-3.59, -2.92, 37.01], [-2.15, -3.73, 34.93], [-3.59, -2.93, 32.86], [-3.6, -4.54, 31.79], [-2.15, -3.77, 30.75], [-5.03, -0.49, 41.29], [-3.59, -1.3, 39.13], [-5.03, -2.11, 38.08], [-5.03, -0.47, 37.01], [-3.6, -1.27, 34.93], [-5.05, -0.45, 32.83], [-5.02, -2.09, 31.79], [-3.55, -1.29, 30.82], [-10.79, -10.27, 41.29], [-9.35, -11.08, 39.13], [-10.79, -11.89, 38.08], [-10.79, -10.25, 37.01], [-9.36, -11.05, 34.92], [-10.79, -10.25, 32.82], [-10.79, -11.89, 31.73], [-9.41, -11.06, 30.69], [-3.59, -7.82, 41.29], [-10.79, -8.63, 39.13], [-3.59, -9.44, 38.08], [-3.59, -7.81, 37.01], [-10.79, -8.61, 34.91], [-3.59, -7.78, 32.78], [-3.61, -9.43, 31.74], [-10.79, -8.72, 30.71], [-5.03, -5.38, 41.29], [-3.59, -6.19, 39.13], [-5.03, -7.0, 38.08], [-5.03, -5.36, 37.01], [-3.59, -6.18, 34.92], [-5.01, -5.38, 32.84], [-5.02, -6.98, 31.72], [-3.52, -6.09, 30.69], [-9.35, -2.93, 41.29], [-7.91, -3.74, 39.13], [-9.35, -4.55, 38.08], [-9.35, -2.92, 37.01], [-7.91, -3.73, 34.93], [-9.35, -2.92, 32.87], [-9.35, -4.54, 31.79], [-7.84, -3.72, 30.77], [-2.15, -0.49, 41.29], [-0.71, -1.3, 39.13], [-2.15, -2.11, 38.08], [-2.15, -0.47, 37.01], [-0.7, -1.27, 34.93], [-2.15, -0.45, 32.85], [-2.15, -2.12, 31.82], [-0.75, -1.29, 30.82], [-7.91, -10.27, 41.29], [-6.47, -11.08, 39.13], [-7.91, -11.89, 38.08], [-7.91, -10.25, 37.01], [-6.47, -11.04, 34.93], [-7.94, -10.26, 32.83], [-7.92, -11.87, 31.76], [-6.47, -11.05, 30.72], [-9.35, -7.82, 41.29], [-7.91, -8.63, 39.13], [-9.35, -9.44, 38.08], [-9.35, -7.81, 37.01], [-7.92, -8.6, 34.91], [-9.36, -7.78, 32.78], [-9.33, -9.43, 31.74], [-7.81, -8.65, 30.71], [-2.15, -5.38, 41.29], [-9.35, -6.19, 39.13], [-10.79, -7.0, 38.08], [-2.15, -5.36, 37.01], [-9.35, -6.18, 34.92], [-2.15, -5.38, 32.85], [-10.8, -7.0, 31.7], [-9.42, -6.09, 30.7]], "relaxed_positions_A": [[-8.64, -5.63, 7.44], [-6.48, -4.42, 6.71], [-6.48, -3.04, 8.94], [-8.64, -1.51, 9.1], [-8.64, -6.07, 11.26], [-6.48, -4.54, 11.17], [-6.48, -3.06, 13.37], [-8.64, -1.53, 13.37], [-8.64, -6.11, 15.53], [-6.48, -4.58, 15.53], [-6.48, -3.06, 17.69], [-8.64, -1.53, 17.69], [-8.64, -6.11, 19.85], [-6.48, -4.58, 19.85], [-6.48, -3.06, 22.01], [-8.64, -1.53, 22.01], [-8.81, -5.88, 24.0], [-6.48, -4.59, 24.17], [-6.48, -2.79, 26.06], [-8.83, -1.61, 26.27], [-7.96, -6.55, 28.46], [-6.47, -3.13, 28.84], [-4.32, -5.63, 7.44], [-2.15, -4.42, 6.71], [-2.16, -3.04, 8.94], [-4.32, -1.51, 9.1], [-4.32, -6.07, 11.26], [-2.16, -4.54, 11.17], [-2.16, -3.06, 13.37], [-4.32, -1.53, 13.37], [-4.32, -6.11, 15.53], [-2.16, -4.58, 15.53], [-2.16, -3.06, 17.69], [-4.32, -1.53, 17.69], [-4.32, -6.11, 19.85], [-2.16, -4.58, 19.85], [-2.16, -3.06, 22.01], [-4.32, -1.53, 22.01], [-4.15, -5.88, 24.0], [-2.16, -4.29, 24.33], [-2.15, -2.25, 28.35], [-4.12, -1.61, 26.27], [-4.99, -6.55, 28.46], [-2.15, -5.4, 28.79], [-8.64, -11.74, 7.44], [-6.48, -10.53, 6.71], [-6.48, -9.15, 8.94], [-8.64, -7.62, 9.1], [-8.64, -12.18, 11.26], [-6.48, -10.65, 11.17], [-6.48, -9.17, 13.37], [-8.64, -7.64, 13.37], [-4.32, 0.0, 15.53], [-6.48, -10.69, 15.53], [-6.48, -9.17, 17.69], [-8.64, -7.64, 17.69], [-8.64, -12.22, 19.85], [-6.48, -10.69, 19.85], [-6.48, -9.17, 22.01], [-8.64, -7.64, 22.01], [-8.64, -12.25, 24.17], [-6.48, -10.74, 24.13], [-6.47, -9.0, 26.03], [-8.63, -7.52, 26.13], [-4.68, -0.36, 28.46], [-6.47, -9.56, 28.81], [-4.32, -11.74, 7.44], [-10.8, -10.53, 6.71], [-10.8, -9.15, 8.94], [-4.32, -7.62, 9.1], [-4.32, -12.18, 11.26], [-10.8, -10.65, 11.17], [-10.8, -9.17, 13.37], [-4.32, -7.64, 13.37], [0.0, 0.0, 15.53], [-10.8, -10.69, 15.53], [-10.8, -9.17, 17.69], [-4.32, -7.64, 17.69], [-4.32, -12.22, 19.85], [-10.8, -10.69, 19.85], [-10.8, -9.17, 22.01], [-4.32, -7.64, 22.01], [-12.96, -12.25, 24.17], [-10.8, -10.7, 24.22], [-10.8, -8.99, 26.24], [-4.32, -7.52, 26.13], [-8.27, -0.36, 28.46], [-10.8, -10.15, 28.75], [-6.47, -2.98, 41.22], [-5.03, -3.78, 39.05], [-6.47, -4.6, 38.01], [-6.47, -2.96, 36.94], [-5.03, -3.77, 34.87], [-6.47, -2.95, 32.83], [-6.47, -4.6, 31.77], [-5.11, -3.74, 30.73], [-7.91, -0.53, 41.22], [-6.47, -1.34, 39.05], [-7.91, -2.15, 38.01], [-7.91, -0.52, 36.94], [-6.47, -1.3, 34.86], [-7.91, -0.51, 32.76], [-7.93, -2.14, 31.74], [-6.47, -1.44, 30.67], [-5.03, -10.31, 41.22], [-12.23, -11.12, 39.05], [-5.03, -11.93, 38.01], [-5.03, -10.29, 36.94], [-12.24, -11.1, 34.87], [-5.01, -10.31, 32.78], [-5.02, -11.91, 31.67], [-12.18, -11.08, 30.67], [-6.47, -7.86, 41.22], [-5.03, -8.67, 39.05], [-6.47, -9.49, 38.01], [-6.47, -7.85, 36.94], [-5.03, -8.65, 34.86], [-6.47, -7.84, 32.78], [-6.47, -9.49, 31.81], [-5.11, -8.7, 30.7], [-7.91, -5.42, 41.22], [-6.47, -6.23, 39.05], [-7.91, -7.04, 38.01], [-7.91, -5.41, 36.94], [-6.47, -6.2, 34.87], [-7.93, -5.42, 32.78], [-7.93, -7.03, 31.68], [-6.47, -6.24, 30.72], [-3.59, -2.98, 41.22], [-2.15, -3.78, 39.05], [-3.59, -4.6, 38.01], [-3.59, -2.96, 36.94], [-2.15, -3.76, 34.87], [-3.58, -2.97, 32.8], [-3.6, -4.58, 31.73], [-2.16, -3.85, 30.69], [-5.03, -0.53, 41.22], [-3.59, -1.34, 39.05], [-5.03, -2.15, 38.01], [-5.03, -0.52, 36.94], [-3.6, -1.31, 34.86], [-5.04, -0.51, 32.76], [-5.02, -2.14, 31.74], [-3.53, -1.35, 30.73], [-10.79, -10.31, 41.22], [-9.35, -11.12, 39.05], [-10.79, -11.93, 38.01], [-10.79, -10.29, 36.94], [-9.35, -11.1, 34.87], [-10.79, -10.3, 32.81], [-10.79, -11.94, 31.68], [-9.42, -11.08, 30.67], [-3.59, -7.86, 41.22], [-10.79, -8.67, 39.05], [-3.59, -9.49, 38.01], [-3.59, -7.85, 36.94], [-10.8, -8.64, 34.86], [-3.6, -7.84, 32.76], [-3.61, -9.47, 31.72], [-10.79, -8.75, 30.71], [-5.03, -5.42, 41.22], [-3.59, -6.23, 39.05], [-5.03, -7.04, 38.01], [-5.03, -5.41, 36.94], [-3.6, -6.21, 34.87], [-5.02, -5.42, 32.78], [-5.02, -7.03, 31.68], [-3.51, -6.17, 30.7], [-9.35, -2.98, 41.22], [-7.91, -3.78, 39.05], [-9.35, -4.6, 38.01], [-9.35, -2.96, 36.94], [-7.92, -3.77, 34.87], [-9.36, -2.97, 32.8], [-9.34, -4.58, 31.73], [-7.84, -3.74, 30.73], [-2.15, -0.53, 41.22], [-0.71, -1.34, 39.05], [-2.15, -2.15, 38.01], [-2.15, -0.52, 36.94], [-0.71, -1.31, 34.86], [-2.15, -0.51, 32.78], [-2.15, -2.18, 31.77], [-0.77, -1.34, 30.74], [-7.91, -10.31, 41.22], [-6.47, -11.12, 39.05], [-7.91, -11.93, 38.01], [-7.91, -10.29, 36.94], [-6.48, -11.09, 34.87], [-7.94, -10.31, 32.78], [-7.93, -11.92, 31.67], [-6.47, -11.06, 30.7], [-9.35, -7.86, 41.22], [-7.91, -8.67, 39.05], [-9.35, -9.49, 38.01], [-9.35, -7.85, 36.94], [-7.92, -8.65, 34.86], [-9.35, -7.85, 32.76], [-9.34, -9.47, 31.72], [-7.84, -8.7, 30.7], [-2.15, -5.42, 41.22], [-9.35, -6.23, 39.05], [-10.79, -7.04, 38.01], [-2.15, -5.41, 36.94], [-9.35, -6.22, 34.87], [-2.15, -5.41, 32.82], [-10.79, -7.06, 31.72], [-9.44, -6.17, 30.7]], "largest_force_eV_per_A": 0.066}, "notes_on_the_results": {"warnings": ["The Fermi level has reached r²SCAN's own conduction band, whose carriers hold it back, so the barriers are less sure. The edges are read just behind the relaxed atoms.", "The joined cell has rearranged, moving an atom of Cd in CdSe by 2.2 Å, and another search could end elsewhere."]}, "run_times": ["structure search with the learned potential PET-MAD and D3 (208 atoms): 411 s on 16 vCPUs (AMD EPYC).", "r²SCAN+rVV10 potentials and edges of a bulk crystal in our DFT code (2 atoms): 6 s on 16 vCPUs (Intel Xeon).", "HSE06 band edges of a bulk crystal in our DFT code (2 atoms): 11 s on 16 vCPUs (Intel Xeon).", "r²SCAN+rVV10 relaxation of a slab in our DFT code, 5 runs (88 to 208 atoms): 38 to 2,794 s each on 16 vCPUs (Intel Xeon).", "r²SCAN+rVV10 single point of a slab in our DFT code, 2 runs (208 atoms): 473 to 508 s each on 60 vCPUs (Intel Xeon).", "r²SCAN+rVV10 single point of a slab in our DFT code, 3 runs (88 to 120 atoms): 84 to 440 s each on 16 vCPUs (Intel Xeon)."]}